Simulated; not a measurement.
{"series": "Local modes of N_O–v_In in bixbyite In₂O₃, by charge", "what_changes": "the charge", "about": "These values are gathered from the members' own records, and the series may have further members that aren't given here. A pair of members is compared in the methods that have both. The methods disagree on it if two put it in opposite orders, each by more than any stated margin, and it's otherwise too close to tell if one is within that margin. Signs are counted likewise. A percentage is null where the mean size is within the margin. Agreement between methods doesn't show that they're right.", "quantities": [{"quantity": "the harmonic wavenumber of the highest local vibrational mode of the defect's light atoms and their neighbours, in cm⁻¹", "methods_and_checks": ["Plane-wave PAW DFT in VASP, by finite displacements, in cells of 64 to 224 sites. Each method relaxes the defect itself, on one fixed lattice. A mode counts as local only outside the host's phonon bands, so a defect with none may still vibrate faster than one whose mode lies in a gap between them. Another method's value is for the mode that is highest in r²SCAN, though it may not be that method's own highest. It's r²SCAN's value times their ratio, which may be from a smaller cell or fewer k-points. A small v is a vacancy. For modes of heavier atoms, r²SCAN passed a check against 45 measured lines in semiconductors, with none in an oxide. It found no mode for one. Its harmonic values of the rest were 2.0% off on average and 9% at worst, and its changes between defects in one host were 8% off, with the right sign in 269 of the 270 that were over 3%. HSE06 was about 2% off, and PBEsol and RPBE 3 to 4% too low."], "members": [{"member": "0", "note": "In r²SCAN it lies 131% above the host's phonon bands. The light atom with the largest share is N (55%), which is nearest to O at 1.25 Å and In at 2.52 Å.", "r²SCAN": 1453.0, "HSE06": 1555.0, "PBEsol": 1467.0, "RPBE": 1433.0}, {"member": "+2", "note": "In r²SCAN it lies 111% above the host's phonon bands. The light atom with the largest share is N (50%), which is nearest to O at 1.25 Å and O at 1.27 Å.", "r²SCAN": 1325.0, "HSE06": 1417.0, "PBEsol": 1294.0, "RPBE": 1276.0}, {"member": "+4", "note": "In r²SCAN it lies 137% above the host's phonon bands. The light atom with the largest share is N (71%), which is nearest to O at 1.23 Å and O at 1.24 Å.", "r²SCAN": 1491.0, "HSE06": 1574.0, "PBEsol": 1478.0, "RPBE": 1448.0}], "agreement": {"margin": 10.0, "all methods": {"on_each_member's_sign": {"agree": 3, "disagree": 0}, "on_each_pair's_order": {"agree": 3, "disagree": 0}}, "HSE06 against r²SCAN": {"on_each_member's_sign": {"agree": 3, "disagree": 0}, "on_each_pair's_order": {"agree": 3, "disagree": 0}, "mean_difference": 92.3, "mean_absolute_difference_as_percent_of_the_mean_size": 6.5, "mean_absolute_difference_in_changes_between_members_as_percent_of_their_mean_size": 11.4}, "PBEsol against r²SCAN": {"on_each_member's_sign": {"agree": 3, "disagree": 0}, "on_each_pair's_order": {"agree": 3, "disagree": 0}, "mean_difference": -10.0, "mean_absolute_difference_as_percent_of_the_mean_size": 1.4, "mean_absolute_difference_in_changes_between_members_as_percent_of_their_mean_size": 27.1}, "RPBE against r²SCAN": {"on_each_member's_sign": {"agree": 3, "disagree": 0}, "on_each_pair's_order": {"agree": 3, "disagree": 0}, "mean_difference": -37.3, "mean_absolute_difference_as_percent_of_the_mean_size": 2.6, "mean_absolute_difference_in_changes_between_members_as_percent_of_their_mean_size": 17.5}}}]}